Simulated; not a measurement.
{"formula": "LiGd2RhO6", "space_group": "P2_1/c", "property": "magnetic ground state among collinear orders", "method": {"name": "r²SCAN", "program": "dft", "known_error": "On compounds whose moments are Gd's in our tests, it told rightly whether a magnet has a net moment or is an antiferromagnet in 74 of 88, and gave a net moment to 14 of the 68 antiferromagnets. Its competing phases and elements may have used any of our builds. Put on one zero, their energies agreed within 0.13 meV per atom in nine of ten, but about one magnetic run in fifty ended in another state."}, "notes": ["The moments are spins alone, and a site's is that within a sphere whose radius is about 0.4 of its atom's shortest bond. That holds only a third to three quarters of a 4d or 5d ion's spin.", "A label such as O1 counts that element's sites, in the structure's order.", "The polarisation is averaged over about 0.1 eV.", "Without a U, r²SCAN can turn an insulating oxide or halide with moments into a metal.", "r²SCAN can give a metal moments that are too large, or that the real one lacks, and can choose the wrong order."], "caution": "Some of these results are doubtful; see the notes after them.", "values": {"magnetic_order": "ferrimagnetic", "kind_of_order_is_decided_in_this_method": false, "net_moment_μB_per_formula_unit": 12.0, "magnetisation_T": 1.22, "site_moments_μB": {"Gd": 6.84, "Rh": -0.88, "O1": -0.12, "O2": -0.21, "O3": -0.1}, "spin_polarisation_at_fermi_level_percent": 100, "whole_band_gap_of_the_insulating_spin_eV": 3.05, "list_of_orders": [{"order": "the ground state's order (spins opposed in none of the Rh–Rh pairs at 5.30 Å, none of the Gd–Gd pairs at 3.76 Å, none at 3.84 Å and all of the Gd–Rh pairs at 3.08 Å)", "energy_meV_per_magnetic_atom": -11.4}, {"order": "spins opposed in none of the Rh–Rh pairs at 5.30 Å, half of the Gd–Gd pairs at 3.76 Å, half at 3.84 Å and 3/4 of the Gd–Rh pairs at 3.08 Å", "energy_meV_per_magnetic_atom": -9.1}, {"order": "spins opposed in all of the Rh–Rh pairs at 5.30 Å, none of the Gd–Gd pairs at 3.76 Å, all at 3.84 Å and all of the Gd–Rh pairs at 3.08 Å", "energy_meV_per_magnetic_atom": -8.3}, {"order": "parallel spins", "energy_meV_per_magnetic_atom": 0}]}, "structure": {"cell": {"a": 5.286, "b": 5.703, "c": 9.143, "beta": 124}, "sites": [["Li", "2a", 0, 0, 0], ["Gd", "4e", 0.2266, 0.0796, 0.7457], ["Rh", "2d", 0.5, 0, 0.5], ["O", "4e", 0.141, 0.1834, 0.448], ["O", "4e", 0.2749, 0.7105, 0.4452], ["O", "4e", 0.3579, 0.0348, 0.2508]], "relaxed_in": "r²SCAN", "starting_structure": "a guess, made by putting other elements into another crystal's structure, and relaxing or resizing it with learned potentials"}, "ground_state": {"method": "r²SCAN", "program": "dft", "energy_above_hull_meV_per_atom": 5}, "notes_on_the_results": {"notes": ["By their coarse meshes of k-points, the list's energies can be several meV off.", "The magnetic order is undecided, since the lowest states are too close to rank with confidence. One of them has a net moment of 5.0 μB per formula unit, and the values are for another. Spins are opposed in all of the Gd–Rh pairs at 3.08 Å and in all at 3.22 Å.", "This is the lowest state found from 19 collinear starts. The list's distances and energies, per Gd or Rh atom, are from rougher runs with fewer k-points, on the structure relaxed from parallel spins. With the two compared states relaxed and with the full k-points, this state lies 12.0 meV per Gd or Rh atom below parallel spins. The list leaves out further states, from −6.6 up.", "It is a half-metal, with its gap in the minority spin.", "The ground state leaves out spin–orbit coupling, which is strong on Rh, and can change or remove the moments, and with them the order and any gap."]}}